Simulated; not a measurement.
{"material": "R-3m RbSmS₂(10-11) on P4/nmm PrSF(001)", "family": "junctions of semiconductors and insulators", "design": {"substrate": "PrSF", "film": "RbSmS2", "fit": 1}, "method": "One abrupt interface between two stoichiometric slabs in vacuum, at 0 K, with the film strained to the substrate. Indices are on the axes of each space group's standard setting. Each crystal was relaxed beforehand in r²SCAN+rVV10 in VASP. The learned potential PET-MAD ranked its faces and endings, and with D3 chose the arrangement, and but for magnetic metals and some other magnets set the film's thinning and inner displacements and each slab's far face, which DFT holds as they are. r²SCAN+rVV10 in our DFT code (PAW, 480 eV, dipole correction) relaxed up to 6 Å on each side of the interface, and the same atoms of each slab alone, for up to three pairs of endings. The values are those of the pair with the highest work of separation less the cost of its two cuts, which is the potential's less what the bare slabs gain in DFT. Band edges are those of the unstrained bulk crystals in HSE06, plus any spin–orbit shift from r²SCAN in VASP, lined up by the atoms' potentials in each slab's middle, and followed to the interface along any field there.", "check_against_measurements": {"summary": "The valence offsets were compared with published measurements on 103 pairs, whatever face was measured, and the conduction offsets on 40, many of them derived from measured gaps. They were 0.91 and 0.93 eV off (root mean square). Half of the valence offsets were within 0.38 eV, but 19 missed by over 1 eV, and the worst by 3.9 eV. Sorted afterwards, those with a face that is said to be made neutral by a partly filled plane, or with a warning of a field, did no better than predicting no change, and those with a gap of over 6 eV were about 1.2 eV off. The work and the dipole are unchecked. About a fifth of the library was added after this comparison: most of its magnets, ordered alloys and semimetals, every crystal of over 24 atoms, and those with Pr, Nd or a noble gas.", "properties": {"valence offset": {"bar": "missed, with a mean error in a change of 0.92 eV, against a bar of 0.35 and 1.76 for predicting no change", "least_change_taken_as_resolved": "0.95 eV"}, "conduction offset": {"bar": "missed, with a mean error in a change of 0.70 eV, against a bar of 0.35 and 1.42 for predicting no change", "least_change_taken_as_resolved": "0.95 eV"}}}, "known_limit": "Where our DFT code holds a lanthanide's 4f shell in the core, it uses pslibrary's PAW files with an added f projector. That projector was set by agreement with VASP, so a repeat in VASP isn't wholly independent.", "warnings": ["The 4f electrons of Pr and Sm are held in the core, as for a trivalent atom, by pslibrary's PAW files with an added f projector that was set by agreement with VASP.", "In real PrSF, 4f levels can lie inside this gap, which may then be narrower, and neither code has them.", "Nothing tests how far the two crystals would react in time, or whether this interface could be grown. Other faces, endings or oxygen contents can give very different values."], "caution": "Some of these results are doubtful; see the notes after them.", "substrate": {"formula": "PrSF", "space_group": "P4/nmm", "lattice_lengths_A": [3.972, 3.972, 6.928], "face": "(001)", "cells_in_the_ending": 1, "outer_planes_before_relaxing": "S, Pr at 0.8 Å, F₂ at 2.4 Å", "on_the_relaxed_bare_face": "each element's outermost atom lies at a depth of 0.0 Å for S, 0.9 Å for Pr and 2.5 Å for F", "hse06_gap_eV": 2.08, "r2scan_rvv10_gap_without_spin_orbit_coupling_eV": 1.63, "spin_orbit_coupling_included": true, "bare_ionisation_energy_eV": 6.92, "bare_electron_affinity_eV": 4.85}, "film": {"formula": "RbSmS2", "space_group": "R-3m", "lattice_lengths_A": [4.138, 4.138, 22.897], "face": "(10-11)", "cells_in_the_ending": 2, "outer_planes_before_relaxing": "Rb, S₂ at 0.8 Å, Sm₂ at 1.8 Å, S₂ at 2.7 Å", "on_the_relaxed_bare_face": "each element's outermost atom lies at a depth of 0.0 Å for Rb, 1.0 Å for S and 2.1 Å for Sm", "note": "The lattice lengths are the unstrained crystal's, and the bare levels the strained film's.", "hse06_gap_eV": 3.09, "r2scan_rvv10_gap_without_spin_orbit_coupling_eV": 2.55, "spin_orbit_coupling_included": true, "bare_ionisation_energy_eV": 4.88, "bare_electron_affinity_eV": 1.79}, "fit": "4 cells of RbSmS₂(10-11) on 8 of PrSF(001), with [01-1-1] along [100], in 126.2 Å² and 240 atoms; the film is strained by +0.2% and −1.5% in the plane and +1.1% along its normal", "values": {"valence_offset_eV": 0.29, "conduction_offset_eV": 1.3, "work_of_separation_J_per_m2": 0.42, "shortest_distance_across_A": 2.9, "interface_dipole_eV": -1.75, "alignment": "staggered (type II), with the lower conduction edge in PrSF and the higher valence edge in RbSmS₂"}, "standard_errors": {}, "definitions": {"valence_offset_eV": "The film's valence edge less the substrate's.", "conduction_offset_eV": "The film's conduction edge less the substrate's.", "work_of_separation_J_per_m2": "The energy to part the interface into two relaxed slabs, with the film still strained.", "shortest_distance_across_A": "The shortest distance between an atom of the substrate and one of the film.", "interface_dipole_eV": "How far joining raises the film's levels against the substrate's, from where a common vacuum level puts them."}, "search": ["the learned potential PET-MAD, with D3's dispersion, relaxed 32 placings, and has a work of separation of 0.43 J/m² for this one", "PrSF ends, before relaxing and in one cell of its face, in S, Pr at 0.8 Å, F₂ at 2.4 Å", "RbSmS₂(10-11) is made neutral by a partly filled outer plane, and ends, before relaxing and in 2 cells of its face, in Rb, S₂ at 0.8 Å, Sm₂ at 1.8 Å, S₂ at 2.7 Å", "the potential has no spin, and was given La in place of Pr and Y in place of Sm"], "other_endings": [], "bonding": "shortest distance across 2.90 Å (Rb–S, the film's atom first); contacts within 1.17 times their covalent radii and 0.7 Å of both atoms' shortest: Rb–S 3.2 per nm² at 2.90–3.73 Å, S–Pr 3.2 per nm² at 2.91–3.53 Å, Sm–S 2.4 per nm² at 3.01–3.20 Å, Rb–Pr 0.8 per nm² at 3.40 Å", "structure": {"cell_A": [[-7.944, 0.0, 0.0], [-3.972, -15.888, 0.0], [0.0, 0.0, 56.0]], "symbols": "S Pr F F Pr S S Pr F F Pr S S Pr F F Pr S S Pr F F Pr S S Pr F F Pr S S Pr F F Pr S S Pr F F Pr S S Pr F F Pr S S Pr F F Pr S S Pr F F Pr S S Pr F F Pr S S Pr F F Pr S S Pr F F Pr S S Pr F F Pr S S Pr F F Pr S S Pr F F Pr S S Pr F F Pr S S Pr F F Pr S S Pr F F Pr S S Pr F F Pr S S Pr F F Pr S S Pr F F Pr S S Pr F F Pr S S Pr F F Pr S Rb S S Sm Sm S S Rb Rb S S Sm Sm S S Rb Rb S S Sm Sm S S Rb Rb S S Sm Sm S S Rb Rb S S Sm Sm S S Rb Rb S S Sm Sm S S Rb Rb S S Sm Sm S S Rb Rb S S Sm Sm S S Rb Rb S S Sm Sm S S Rb Rb S S Sm Sm S S Rb Rb S S Sm Sm S S Rb Rb S S Sm Sm S S Rb", "substrate_atoms": 144, "positions_from_the_learned_potential_A": [[-5.95, -11.92, 7.09], [-7.94, -9.94, 8.02], [-7.94, -11.92, 9.67], [-5.95, -9.93, 9.67], [-5.96, -11.92, 11.29], [-7.94, -9.93, 12.16], [-5.96, -11.92, 14.24], [-7.94, -9.93, 15.08], [-7.94, -11.92, 16.66], [-5.96, -9.93, 16.66], [-5.96, -11.92, 18.25], [-7.94, -9.93, 19.09], [-5.96, -11.92, 21.16], [-7.9, -9.94, 22.02], [-7.9, -11.89, 23.7], [-5.88, -9.93, 23.8], [-5.91, -11.88, 25.45], [-7.95, -9.88, 26.27], [-5.95, -7.94, 7.09], [-7.94, -5.96, 8.02], [-7.94, -7.95, 9.67], [-5.95, -5.96, 9.67], [-5.96, -7.95, 11.29], [-7.94, -5.96, 12.16], [-5.96, -7.94, 14.24], [-7.94, -5.96, 15.08], [-7.94, -7.94, 16.66], [-5.96, -5.96, 16.66], [-5.96, -7.94, 18.25], [-7.94, -5.96, 19.09], [-5.96, -7.94, 21.16], [-7.91, -5.96, 22.07], [-7.89, -8.02, 23.6], [-5.8, -5.96, 23.75], [-5.82, -7.98, 25.52], [-7.92, -5.96, 25.8], [-5.95, -3.97, 7.09], [-7.94, -1.99, 8.02], [-7.94, -3.98, 9.67], [-5.95, -1.99, 9.67], [-5.96, -3.97, 11.29], [-7.94, -1.99, 12.16], [-5.96, -3.97, 14.24], [-7.94, -1.99, 15.08], [-7.94, -3.97, 16.66], [-5.96, -1.99, 16.66], [-5.96, -3.97, 18.25], [-7.94, -1.99, 19.09], [-5.96, -3.97, 21.16], [-7.93, -2.0, 22.02], [-7.94, -3.95, 23.59], [-5.91, -1.99, 23.77], [-5.95, -3.94, 25.5], [-8.13, -2.01, 26.05], [-9.93, -11.92, 7.09], [-3.97, -9.94, 8.02], [-3.97, -11.92, 9.67], [-9.93, -9.93, 9.67], [-9.93, -11.92, 11.29], [-3.97, -9.93, 12.16], [-9.93, -11.92, 14.24], [-3.97, -9.93, 15.08], [-3.97, -11.92, 16.66], [-9.93, -9.93, 16.66], [-9.93, -11.92, 18.25], [-3.97, -9.93, 19.09], [-9.93, -11.92, 21.16], [-3.98, -9.93, 22.02], [-3.96, -11.85, 23.68], [-9.9, -9.96, 23.62], [-9.87, -11.93, 25.21], [-3.72, -9.92, 26.33], [-9.93, -7.94, 7.09], [-3.97, -5.96, 8.02], [-3.97, -7.95, 9.67], [-1.98, -5.96, 9.67], [-9.93, -7.95, 11.29], [-3.97, -5.96, 12.16], [-1.99, -7.94, 14.24], [-3.97, -5.96, 15.08], [-3.97, -7.94, 16.66], [-1.99, -5.96, 16.66], [-1.99, -7.94, 18.25], [-3.97, -5.96, 19.09], [-1.99, -7.94, 21.16], [-3.99, -5.96, 22.02], [-3.95, -7.96, 23.74], [-2.06, -5.95, 23.62], [-9.84, -7.99, 25.13], [-3.7, -5.93, 26.49], [-1.98, -3.97, 7.09], [-3.97, -1.99, 8.02], [-3.97, -3.98, 9.67], [-1.98, -1.99, 9.67], [-1.99, -3.97, 11.29], [-3.97, -1.99, 12.16], [-1.99, -3.97, 14.24], [-3.97, -1.99, 15.08], [-3.97, -3.97, 16.66], [-1.99, -1.99, 16.66], [-1.99, -3.97, 18.25], [-3.97, -1.99, 19.09], [-1.99, -3.97, 21.16], [-4.02, -1.99, 22.0], [-3.99, -3.94, 23.77], [-2.1, -2.0, 23.6], [-1.98, -3.95, 25.19], [-3.93, -1.88, 26.53], [-1.98, -0.0, 7.09], [-7.94, -13.91, 8.02], [-3.97, -0.0, 9.67], [-5.95, -13.91, 9.67], [-1.99, -0.0, 11.29], [-7.94, -13.9, 12.16], [-1.99, 0.0, 14.24], [-7.94, -13.9, 15.08], [-3.97, 0.0, 16.66], [-5.96, -13.9, 16.66], [-1.99, 0.0, 18.25], [-7.94, -13.9, 19.09], [-1.99, 0.0, 21.16], [-7.96, -13.89, 22.0], [-4.03, -0.02, 23.68], [-6.03, -13.86, 23.62], [-2.02, -0.0, 25.01], [-7.97, -13.84, 26.3], [-5.95, -0.0, 7.09], [-3.97, -13.91, 8.02], [-7.94, -0.0, 9.67], [-9.93, -13.91, 9.67], [-5.96, -0.0, 11.29], [-3.97, -13.9, 12.16], [-5.96, 0.0, 14.24], [-3.97, -13.9, 15.08], [0.0, 0.0, 16.66], [-9.93, -13.9, 16.66], [-5.96, 0.0, 18.25], [-3.97, -13.9, 19.09], [-5.96, 0.0, 21.16], [-3.96, -13.89, 22.05], [-7.94, -0.05, 23.58], [-9.88, -13.9, 23.64], [-6.02, -0.03, 25.47], [-4.03, -13.95, 25.89], [-3.6, -14.12, 48.91], [-1.28, -0.74, 47.87], [-6.28, -12.73, 47.91], [-8.01, -11.0, 46.82], [-7.08, -15.02, 46.77], [-9.31, -13.45, 46.1], [-4.27, -1.54, 46.04], [-7.17, -0.25, 45.35], [-4.22, -12.05, 45.4], [-1.17, -2.86, 44.34], [-6.13, -14.75, 44.33], [-8.29, -13.19, 43.49], [-3.31, -1.28, 43.48], [-9.34, -15.54, 42.6], [-10.34, -11.57, 42.6], [-7.29, -2.37, 41.77], [-4.31, -14.29, 41.77], [-7.22, -13.04, 40.93], [-2.25, -1.12, 40.93], [-8.3, -15.35, 39.97], [-9.29, -11.38, 39.97], [-5.41, -1.78, 39.02], [-10.38, -13.7, 39.02], [-5.34, -12.44, 38.18], [-0.37, -0.53, 38.18], [-7.25, -15.16, 37.35], [-8.25, -11.19, 37.35], [-4.36, -1.6, 36.39], [-9.33, -13.51, 36.39], [-3.46, -11.86, 35.43], [-10.41, -15.83, 35.43], [-5.38, -14.57, 34.6], [-8.36, -2.66, 34.6], [-3.32, -1.4, 33.77], [-8.28, -13.32, 33.77], [-10.37, -11.67, 32.86], [-9.32, -15.68, 32.87], [-11.46, -14.12, 31.97], [-6.38, -2.16, 31.88], [-1.31, -0.96, 31.14], [-6.49, -12.64, 31.14], [-9.4, -11.34, 30.3], [-8.17, -15.34, 30.47], [-10.35, -13.73, 29.57], [-5.17, -1.89, 29.35], [-6.85, -0.13, 28.34], [-4.58, -12.3, 28.67], [-5.93, -15.17, 28.33], [-5.58, -6.17, 48.91], [-7.24, -8.68, 47.87], [-8.27, -4.79, 47.91], [-2.06, -3.06, 46.82], [-9.06, -7.07, 46.77], [-3.35, -5.51, 46.1], [-10.22, -9.49, 46.04], [-5.18, -8.19, 45.35], [-6.21, -4.11, 45.4], [-7.13, -10.8, 44.34], [-8.12, -6.8, 44.33], [-2.34, -5.25, 43.49], [-9.26, -9.22, 43.48], [-3.39, -7.6, 42.6], [-4.38, -3.63, 42.6], [-5.3, -10.32, 41.77], [-6.29, -6.34, 41.77], [-9.2, -5.09, 40.93], [-8.21, -9.06, 40.93], [-2.34, -7.41, 39.97], [-3.33, -3.44, 39.97], [-3.42, -9.73, 39.02], [-4.42, -5.76, 39.02], [-7.33, -4.5, 38.18], [-6.33, -8.47, 38.18], [-9.24, -7.22, 37.35], [-2.29, -3.25, 37.35], [-10.32, -9.54, 36.39], [-3.37, -5.57, 36.39], [-5.45, -3.91, 35.43], [-4.46, -7.88, 35.43], [-7.36, -6.63, 34.6], [-6.37, -10.6, 34.6], [-9.28, -9.35, 33.77], [-2.33, -5.38, 33.77], [-4.37, -3.78, 32.83], [-3.45, -7.74, 32.86], [-5.52, -6.13, 31.91], [-4.55, -10.12, 31.98], [-7.46, -8.89, 31.06], [-8.31, -4.65, 31.21], [-3.21, -3.54, 30.33], [-2.52, -7.56, 30.36], [-4.44, -5.86, 29.34], [-3.69, -9.91, 29.34], [-5.61, -8.14, 28.5], [-6.32, -4.12, 28.44], [-8.29, -6.6, 28.59]], "relaxed_positions_A": [[-5.95, -11.92, 7.09], [-7.94, -9.94, 8.02], [-7.94, -11.92, 9.67], [-5.95, -9.93, 9.67], [-5.96, -11.92, 11.29], [-7.94, -9.93, 12.16], [-5.96, -11.92, 14.24], [-7.94, -9.93, 15.08], [-7.94, -11.92, 16.66], [-5.96, -9.93, 16.66], [-5.96, -11.92, 18.25], [-7.94, -9.93, 19.09], [-5.96, -11.92, 21.16], [-7.91, -9.94, 22.01], [-7.9, -11.89, 23.62], [-5.89, -9.93, 23.73], [-5.92, -11.88, 25.34], [-7.98, -9.9, 26.16], [-5.95, -7.94, 7.09], [-7.94, -5.96, 8.02], [-7.94, -7.95, 9.67], [-5.95, -5.96, 9.67], [-5.96, -7.95, 11.29], [-7.94, -5.96, 12.16], [-5.96, -7.94, 14.24], [-7.94, -5.96, 15.08], [-7.94, -7.94, 16.66], [-5.96, -5.96, 16.66], [-5.96, -7.94, 18.25], [-7.94, -5.96, 19.09], [-5.96, -7.94, 21.16], [-7.91, -5.97, 22.08], [-7.9, -8.02, 23.54], [-5.81, -5.96, 23.68], [-5.85, -7.98, 25.42], [-7.95, -5.97, 25.71], [-5.95, -3.97, 7.09], [-7.94, -1.99, 8.02], [-7.94, -3.98, 9.67], [-5.95, -1.99, 9.67], [-5.96, -3.97, 11.29], [-7.94, -1.99, 12.16], [-5.96, -3.97, 14.24], [-7.94, -1.99, 15.08], [-7.94, -3.97, 16.66], [-5.96, -1.99, 16.66], [-5.96, -3.97, 18.25], [-7.94, -1.99, 19.09], [-5.96, -3.97, 21.16], [-7.93, -2.01, 22.0], [-7.94, -3.95, 23.53], [-5.92, -2.0, 23.7], [-5.96, -3.94, 25.39], [-8.14, -2.01, 25.94], [-9.93, -11.92, 7.09], [-3.97, -9.94, 8.02], [-3.97, -11.92, 9.67], [-9.93, -9.93, 9.67], [-9.93, -11.92, 11.29], [-3.97, -9.93, 12.16], [-9.93, -11.92, 14.24], [-3.97, -9.93, 15.08], [-3.97, -11.92, 16.66], [-9.93, -9.93, 16.66], [-9.93, -11.92, 18.25], [-3.97, -9.93, 19.09], [-9.93, -11.92, 21.16], [-3.98, -9.92, 22.01], [-3.97, -11.84, 23.6], [-9.91, -9.96, 23.55], [-9.88, -11.93, 25.09], [-3.73, -9.93, 26.21], [-9.93, -7.94, 7.09], [-3.97, -5.96, 8.02], [-3.97, -7.95, 9.67], [-1.98, -5.96, 9.67], [-9.93, -7.95, 11.29], [-3.97, -5.96, 12.16], [-1.99, -7.94, 14.24], [-3.97, -5.96, 15.08], [-3.97, -7.94, 16.66], [-1.99, -5.96, 16.66], [-1.99, -7.94, 18.25], [-3.97, -5.96, 19.09], [-1.99, -7.94, 21.16], [-3.99, -5.96, 22.01], [-3.97, -7.96, 23.67], [-2.06, -5.96, 23.54], [-9.86, -7.99, 25.02], [-3.72, -5.94, 26.33], [-1.98, -3.97, 7.09], [-3.97, -1.99, 8.02], [-3.97, -3.98, 9.67], [-1.98, -1.99, 9.67], [-1.99, -3.97, 11.29], [-3.97, -1.99, 12.16], [-1.99, -3.97, 14.24], [-3.97, -1.99, 15.08], [-3.97, -3.97, 16.66], [-1.99, -1.99, 16.66], [-1.99, -3.97, 18.25], [-3.97, -1.99, 19.09], [-1.99, -3.97, 21.16], [-4.03, -1.99, 21.99], [-4.01, -3.94, 23.69], [-2.1, -2.0, 23.52], [-2.0, -3.95, 25.07], [-3.91, -1.89, 26.35], [-1.98, -0.0, 7.09], [-7.94, -13.91, 8.02], [-3.97, -0.0, 9.67], [-5.95, -13.91, 9.67], [-1.99, -0.0, 11.29], [-7.94, -13.9, 12.16], [-1.99, 0.0, 14.24], [-7.94, -13.9, 15.08], [-3.97, 0.0, 16.66], [-5.96, -13.9, 16.66], [-1.99, 0.0, 18.25], [-7.94, -13.9, 19.09], [-1.99, 0.0, 21.16], [-7.96, -13.9, 21.98], [-4.04, -0.02, 23.61], [-6.05, -13.85, 23.54], [-2.02, -0.0, 24.89], [-7.96, -13.85, 26.18], [-5.95, -0.0, 7.09], [-3.97, -13.91, 8.02], [-7.94, -0.0, 9.67], [-9.93, -13.91, 9.67], [-5.96, -0.0, 11.29], [-3.97, -13.9, 12.16], [-5.96, 0.0, 14.24], [-3.97, -13.9, 15.08], [0.0, 0.0, 16.66], [-9.93, -13.9, 16.66], [-5.96, 0.0, 18.25], [-3.97, -13.9, 19.09], [-5.96, 0.0, 21.16], [-3.97, -13.89, 22.05], [-7.93, -0.06, 23.51], [-9.87, -13.9, 23.57], [-6.03, -0.03, 25.35], [-4.03, -13.93, 25.75], [-3.52, -14.08, 48.98], [-1.21, -0.7, 47.95], [-6.21, -12.7, 47.98], [-7.94, -10.97, 46.9], [-7.0, -14.98, 46.84], [-9.23, -13.42, 46.18], [-4.19, -1.51, 46.11], [-7.09, -0.21, 45.43], [-4.15, -12.02, 45.47], [-1.09, -2.82, 44.42], [-6.06, -14.71, 44.4], [-8.22, -13.16, 43.57], [-3.23, -1.24, 43.56], [-9.27, -15.51, 42.67], [-10.26, -11.53, 42.67], [-7.21, -2.34, 41.84], [-4.23, -14.25, 41.84], [-7.14, -13.0, 41.01], [-2.17, -1.08, 41.01], [-8.22, -15.32, 40.05], [-9.21, -11.35, 40.05], [-5.33, -1.75, 39.09], [-10.3, -13.66, 39.09], [-5.26, -12.41, 38.26], [-0.3, -0.49, 38.26], [-7.18, -15.13, 37.43], [-8.17, -11.16, 37.43], [-4.29, -1.56, 36.47], [-9.25, -13.48, 36.47], [-3.39, -11.82, 35.51], [-10.34, -15.79, 35.51], [-5.3, -14.54, 34.68], [-8.28, -2.62, 34.68], [-3.24, -1.37, 33.84], [-8.21, -13.28, 33.84], [-10.33, -11.64, 32.88], [-9.28, -15.65, 32.91], [-11.45, -14.11, 31.94], [-6.37, -2.15, 31.85], [-1.31, -0.93, 31.17], [-6.48, -12.61, 31.14], [-9.36, -11.28, 30.24], [-8.11, -15.3, 30.44], [-10.33, -13.71, 29.5], [-5.13, -1.86, 29.31], [-6.77, -0.1, 28.16], [-4.64, -12.33, 28.6], [-5.9, -15.24, 28.23], [-5.51, -6.14, 48.98], [-7.16, -8.65, 47.95], [-8.19, -4.75, 47.98], [-1.98, -3.02, 46.9], [-8.99, -7.04, 46.84], [-3.27, -5.47, 46.18], [-10.15, -9.45, 46.11], [-5.1, -8.15, 45.43], [-6.13, -4.07, 45.47], [-7.05, -10.76, 44.42], [-8.04, -6.77, 44.4], [-2.26, -5.21, 43.57], [-9.19, -9.18, 43.56], [-3.31, -7.56, 42.67], [-4.3, -3.59, 42.67], [-5.22, -10.28, 41.84], [-6.22, -6.31, 41.84], [-9.12, -5.05, 41.01], [-8.13, -9.03, 41.01], [-2.26, -7.37, 40.05], [-3.26, -3.4, 40.05], [-3.35, -9.69, 39.09], [-4.34, -5.72, 39.09], [-7.25, -4.46, 38.26], [-6.26, -8.44, 38.26], [-9.16, -7.18, 37.43], [-2.21, -3.21, 37.43], [-10.24, -9.5, 36.47], [-3.29, -5.53, 36.47], [-5.37, -3.88, 35.51], [-4.38, -7.85, 35.51], [-7.29, -6.59, 34.68], [-6.29, -10.56, 34.68], [-9.2, -9.31, 33.84], [-2.25, -5.34, 33.84], [-4.32, -3.75, 32.86], [-3.41, -7.72, 32.88], [-5.52, -6.12, 31.88], [-4.56, -10.11, 31.96], [-7.44, -8.85, 31.04], [-8.3, -4.65, 31.25], [-3.12, -3.53, 30.28], [-2.48, -7.55, 30.3], [-4.42, -5.85, 29.26], [-3.7, -9.9, 29.25], [-5.68, -8.12, 28.37], [-6.29, -4.08, 28.29], [-8.29, -6.46, 28.55]], "largest_force_eV_per_A": 0.033}, "notes_on_the_results": {"warnings": ["In the slab of RbSmS₂, the elements' potentials have shifted from the bulk's by amounts that differ by 0.27 eV, and their mean places its edges.", "RbSmS₂'s bare levels, and so the dipole, are those of its partly filled plane, and may be far from a real surface's. So may the line-up, where the crystals hardly bond."]}, "run_times": ["structure search with the learned potential PET-MAD and D3 (240 atoms): 402 s on 16 vCPUs (AMD EPYC).", "r²SCAN+rVV10 potentials and edges of a bulk crystal in our DFT code, 2 runs (4 to 6 atoms): 6 to 11 s each on 16 vCPUs (AMD EPYC, Intel Xeon).", "HSE06 band edges of a bulk crystal in our DFT code, 2 runs (4 to 6 atoms): 21 to 29 s each on 16 vCPUs (AMD EPYC, Intel Xeon).", "r²SCAN+rVV10 relaxation of a slab in our DFT code, 3 runs (96 to 240 atoms): 185 to 1,415 s each on 16 vCPUs (Intel Xeon).", "r²SCAN+rVV10 single point of a slab in our DFT code (240 atoms): 579 s on 60 vCPUs (Intel Xeon).", "r²SCAN+rVV10 single point of a slab in our DFT code, 2 runs (96 to 144 atoms): 113 to 242 s each on 16 vCPUs (Intel Xeon)."]}